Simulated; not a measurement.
{"formula": "LaCuSi2", "space_group": "Cmcm", "property": "plasma frequency and Fermi velocity", "method": {"name": "r²SCAN", "program": "The DFT code and BoltzTraP2 26.3.1", "known_error": "In our tests on 28 metals, its plasma frequencies missed the measured ones by 13% in the median and were mostly too high, most of all in the magnets Fe and FeSn, at 1.7 and 2.6 times the measured."}, "notes": ["BoltzTraP2 interpolated the bands from 1625 irreducible k-points. The sums over the Fermi surface are at 300 K, without spin–orbit coupling. The plasma frequency is Drude's, unscreened. All electrons are taken to have one mean free path λ, which isn't calculated. Correlations that make electrons heavier are left out."], "structure": {"cell": {"a": 4.27, "b": 16.742, "c": 4.178}, "sites": [["La", "4c", 0, 0.1051, 0.25], ["Cu", "4c", 0, 0.751, 0.25], ["Si", "4c", 0, 0.3218, 0.25], ["Si", "4c", 0, 0.4647, 0.25]], "relaxed_in": "r²SCAN", "starting_structure": "a guess, made by putting other elements into another crystal's structure, and relaxing or resizing it with learned potentials"}, "values": {"plasma_frequency_eV": 3.57, "rms_fermi_velocity_1e5_m_per_s": 6.04, "resistivity_times_mean_free_path_1e-16_ohm_m2": 24.6, "lowest_plasma_frequency_eV": 3.31, "highest_plasma_frequency_eV": 4.02, "resistivity_times_mean_free_path_along_best_axis_1e-16_ohm_m2": 20.7, "resistivity_times_mean_free_path_along_worst_axis_1e-16_ohm_m2": 27.4}, "ground_state": {"method": "r²SCAN", "program": "dft", "energy_above_hull_meV_per_atom": 3, "magnetic_order": "none"}, "notes_on_the_results": {"notes": ["The plasma frequency is 4.02 eV along c, 3.33 along b and 3.31 along a, with a root mean square of 3.57. On their own k-mesh, these sums have 0.25 states per eV and atom at the Fermi level.", "The resistivity times λ is 20.7 × 10⁻¹⁶ Ω m² along c, 26.9 along b and 27.4 along a, with a harmonic mean of 24.6."]}, "run_times": {"this_property": ["r²SCAN single point with band energies (8 atoms, 320 k-points, bands at 102 k-points): 19 s on 4 vCPUs (AMD EPYC).", "r²SCAN single point with band energies, 6 runs (8 atoms, 320 k-points): from 11 s (bands at 240 k-points) to 42 s (bands at 1,625 k-points) on 16 vCPUs (AMD EPYC), summing to 2.2 min.", "BoltzTraP2, band interpolation and Boltzmann transport, 4 runs (8 atoms, 4 bands): from 5 s (102 irreducible k-points) to 18 s (1,625 irreducible k-points) on 4 vCPUs (Intel Xeon), summing to 35 s.", "Together these used 38 vCPU-minutes."]}}